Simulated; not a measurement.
{"reaction": "Ru(acac)2(CO) + NH3 → RuH(acac)2(NH2)(CO)", "what": "Oxidative addition in the gas: the metal inserts into the N–H bond of NH3.", "abbreviations": {"acac": "acetylacetonate, C5H7O2"}, "about": "One reaction of two uncharged molecules in the gas. The first is a precursor for atomic layer or chemical vapour deposition, a fragment of one or the product of its earlier exchanges, and the other a co-reactant, etchant, by-product or radical that it may meet. Such reactions run where doses overlap, and are only analogues of those on a surface. The reaction was listed by rule, so the same pair may react faster in another way, and its molecules may never have been made. Each is taken as a monomer, though some, such as BH3 and many of Al's, dimerise. Formulas show which atoms are joined, and no multiple bonds.", "method": {"program": "PySCF 2.15.1, in Gaussian basis sets with density fitting. Elements beyond Kr have scalar-relativistic core potentials, and lighter ones no relativity.", "search": "The learned potential OrbMol-v2 searched each molecule's shapes, conformers and spins. It sought the path from random guesses with the bonds half made, and by drawing the free molecules together, and followed each saddle down on both sides. Isomers of one complex are taken to interconvert freely.", "structures": "The lowest few forms of each molecule and the lowest path's saddles were relaxed in ωB97X-D3(BJ), in def2-TZVP with def2-SVP on C and H. So were that path's intermediates, and the reactants' complex and the deepest one where the potential binds them by over 34 kJ/mol, in one whole spin. That functional also gave the harmonic vibrations (by finite differences), the dipoles, the Mayer bond orders and the Hirshfeld charges, whose free atoms are spherical, spin-restricted Hartree–Fock ones.", "energies": "Single points on those structures in def2-TZVPD, with no counterpoise correction. ωB97M-V is the main method, and each molecule has the spin that is lowest in it. Open shells are unrestricted, and so is a singlet saddle, pair's complex or molecule with a partly filled d shell, where ωB97X-D3(BJ) finds that lower. Those states were tested for stability only in that functional, from which the others start. The d⁰ molecules of Cr, Ru and Os were tested too, unless a doubt says otherwise, but are taken as open shells only where all four functionals prefer that by 8 kJ/mol or more, since exact exchange favours it. Other singlet molecules are restricted and untested. r²SCAN has no exact exchange, and usually puts barriers too low. Spin–orbit coupling is left out, but for the levels of free O, OH and halogen atoms, which are from separate first-order PBE0 runs in our DFT code.", "thermal_terms": "Ideal gases at 1 bar, of rigid rotors with unscaled harmonic vibrations, each in one conformer. The entropy of modes under about 100 cm⁻¹ is damped by Grimme's formula. All the methods share these terms.", "rates": "Transition-state theory from the free reactants over each saddle, with Eckart's tunnelling. That is in series with their meeting, as hard spheres 5 Å across, and with the products' parting, by detailed balance with such a meeting (or for a single product, with its falling apart at kT/h). They're forward rates, in the limit of high pressure, with any complex in a steady state. An error of 10 kJ/mol changes one eightfold at 300 °C. The shared entropies' error can be tenfold too, and isn't in the spread."}, "known_errors": ["Against measurements on small molecules, ωB97M-V missed three of our five marks. Its reaction enthalpies are off by 7 kJ/mol on average (8%) in 27 cases with no transition metal, which passed, and by 20 (24%) in 14 with one, which missed. Its 16 rates of abstraction are off threefold on average, which passed. Its 12 other rates are off twentyfold, and their changes between like cases by 106%, which missed. The worst are its only two of transition metals: Ti(NMe2)4 with NH3 is ten million times too slow, for no known reason, and Fe(CO)4 with H2, which changes spin, 20,000 times too fast. Its 20 activation energies are off by 7 kJ/mol (42%), which missed. In that order CCSD(T), which lacks that Ti case, is off by 6%, 16%, elevenfold, eightfold and 21%. Four more cases have no calculated rate. Nearly all the rates are of silanes and germanes, and none is of Mo, W, Ru, Rh or Ir, nor of an exchange between centres, a silylation, an addition to an oxo or a transfer of O.", "In 47 random cases with a rate, most of them small, a separate search from other random starts gave one over ten times higher in 1 (2%), by 300,000 times, and over ten times lower in 2.", "DFT refines only the potential's lowest saddle for a stage, unless that fails. "], "molecules": {"Ru(acac)2(CO)": {"spin": "singlet", "charges_e": ["Ru +0.49"], "dipole_D": 1.75, "symmetry_number": 2}, "NH3": {"spin": "singlet", "reacting_bonds": ["N–H 1.01 Å, order 1.00"], "charges_e": ["N -0.33"], "dipole_D": 1.7, "symmetry_number": 3}, "RuH(acac)2(NH2)(CO)": {"search": "This form is from a further search, which started from a like molecule's form. It's 11 kJ/mol under the first search's in ωB97M-V, from which the path was sought.", "spin": "singlet", "reacting_bonds": ["Ru–N 2.03 Å, order 0.93", "Ru–H 1.59 Å, order 0.70"], "charges_e": ["Ru +0.53"], "dipole_D": 2.34, "symmetry_number": 1}}, "the_parted_bond_in_the_product": "N–H 3.26 Å, order 0.00", "reaction_enthalpy_at_298_K_kJ_mol": {"ωB97M-V": 123.2, "PW6B95-D3(BJ)": 130.6, "PBE0-D3(BJ)": 119.0, "r²SCAN-D4": 87.2, "range": "43.4 kJ/mol, 38% of their mean size", "signs": "agree"}, "of_which_zero_point_kJ_mol": 1.8, "reaction_entropy_at_298_K_J_mol_K": -148.3, "ωB97M-V_reaction_free_energy_at_1_bar_kJ_mol": {"100 °C": 178.6, "200 °C": 193.4, "300 °C": 208.0, "400 °C": 222.4}, "paths": [{"whole_spin": "singlet", "tries": 400, "path": "The lowest found. A lower one may exist.", "another_search": "Those tries were in two searches, of which the other found no path.", "stages": [{"saddle_between": "the reactants' complex and the product, by descents on the potential, whose saddle is like this one", "imaginary_mode_cm-1": "1004i", "enthalpy_over_the_free_reactants_at_298_K_kJ_mol": {"ωB97M-V": 203.7, "PW6B95-D3(BJ)": 206.6, "PBE0-D3(BJ)": 201.6, "r²SCAN-D4": 174.0, "range": "32.6 kJ/mol, 17% of their mean size", "signs": "agree"}, "of_which_zero_point_kJ_mol": -2.7, "entropy_at_298_K_J_mol_K": -142.3, "parting": ["N–H 1.50 Å, order 0.38"], "forming": ["Ru–N 1.94 Å, order 0.86", "Ru–H 1.61 Å, order 0.58"], "charge_on_the_first_reactants_atoms_e": -0.07, "structure_Å": "Ru 0.00 0.00 0.00; C -1.63 -3.95 0.54; H -1.44 -4.23 -0.51; H -2.69 -3.71 0.63; H -1.37 -4.79 1.19; C -0.80 -2.72 0.83; O -1.18 -1.67 0.21; C 0.27 -2.80 1.72; H 0.47 -3.76 2.19; C 1.06 -1.71 2.14; C 2.08 -1.92 3.24; H 3.08 -1.76 2.82; H 2.02 -2.92 3.68; H 1.93 -1.16 4.02; O 1.02 -0.52 1.69; C -1.25 -3.09 -4.33; H -1.64 -2.10 -4.62; H -1.21 -3.75 -5.20; H -1.95 -3.50 -3.58; C 0.15 -2.95 -3.72; O 1.10 -3.52 -4.25; C 0.22 -2.12 -2.53; H -0.72 -1.70 -2.17; C 1.37 -1.88 -1.81; C 2.70 -2.51 -2.16; H 3.03 -2.18 -3.15; H 3.44 -2.23 -1.40; H 2.61 -3.60 -2.22; O 1.47 -1.10 -0.76; C 1.05 1.53 -0.21; O 1.71 2.45 -0.34; N -1.61 0.78 -0.75; H -2.36 0.12 -0.95; H -1.70 1.61 -1.33; H -0.49 0.18 -1.53"}], "lowest_complexes_found": [{"what": "the reactants' complex", "enthalpy_over_the_free_reactants_at_298_K_kJ_mol": {"ωB97M-V": -127.4, "PW6B95-D3(BJ)": -113.5, "PBE0-D3(BJ)": -116.5, "r²SCAN-D4": -125.9, "range": "13.9 kJ/mol, 12% of their mean size", "signs": "agree"}, "entropy_at_298_K_J_mol_K": -137.7, "parting": ["N–H 1.02 Å, order 0.96"], "forming": ["Ru–N 2.12 Å, order 0.51", "Ru–H 2.59 Å, order 0.03"], "charge_on_the_first_reactants_atoms_e": -0.25}]}], "rates": {"°C": [100, 200, 300, 400], "log10_rate_constant_cm3_per_molecule_and_s": {"ωB97M-V": [-42.1, -36.0, -32.0, -29.1], "PW6B95-D3(BJ)": [-42.5, -36.3, -32.2, -29.3], "PBE0-D3(BJ)": [-41.8, -35.8, -31.8, -28.9], "r²SCAN-D4": [-37.9, -32.7, -29.3, -26.8], "range": [4.6, 3.6, 2.9, 2.5]}, "ωB97M-V_log10_chance_per_collision": [-32.8, -26.8, -22.8, -20.0], "ωB97M-V_limited_at_300_°C_by": "a saddle", "ωB97M-V_tunnelling_factor_at_the_highest_saddle": [2.0, 1.5, 1.3, 1.2]}, "doubts": ["A single product has to lose its energy in collisions, so at a reactor's low pressure the rate can be far lower, or the product may fall apart in another way.", "Some of these results are doubtful; see the notes after them."], "notes_on_the_results": {"doubts": ["In ωB97X-D3(BJ) RuH(acac)2(NH2)(CO) has a singlet form at least 263 kJ/mol lower, in which a new H–N bond has formed and a ligand has left the Ru, so it may not last.", "At 100 °C and 1 bar a complex's free energy in ωB97M-V is 76 kJ/mol under both the free reactants' and the products'. So once collisions have cooled it the pair can be held there, and the products may come far more slowly than this rate, which counts only free reactants.", "The product's values are for its lowest isomer, whose new ligands are 128° apart. The path may end in a higher isomer that has them side by side, and no way between the two was sought."]}, "run_times": ["search over shapes, conformers and spins, with the learned potential OrbMol-v2, 2 runs (31 to 35 atoms): 160 to 335 s each on 16 vCPUs (AMD EPYC).", "ωB97X-D3(BJ) relaxations and vibrations, and single points in four functionals, in PySCF (31 atoms): 7,491 s on 16 vCPUs (Intel Xeon).", "search over shapes, conformers and spins, with the learned potential OrbMol-v2 (4 atoms): 12 s on 4 vCPUs (AMD EPYC).", "ωB97X-D3(BJ) relaxations and vibrations, and single points in four functionals, in PySCF (4 atoms): 16 s on 4 vCPUs (AMD EPYC).", "ωB97X-D3(BJ) relaxations and vibrations, and single points in four functionals, in PySCF, 2 runs (35 atoms): 7,262 to 12,804 s each on 32 vCPUs (AMD EPYC, Intel Xeon).", "search for a reaction's path, with the learned potential OrbMol-v2, 3 runs (35 atoms): 1,567 to 3,013 s each on 16 vCPUs (AMD EPYC).", "ωB97X-D3(BJ) relaxation of a complex, its vibrations, and single points in four functionals, in PySCF, 2 runs (35 atoms): 5,848 to 6,010 s each on 32 vCPUs (AMD EPYC).", "ωB97X-D3(BJ) saddle search and vibrations, and single points in four functionals, in PySCF (35 atoms): 5,035 s on 32 vCPUs (AMD EPYC)."]}